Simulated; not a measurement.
{"material": "F-43m GaSb(110) on F-43m BeSe(110)", "family": "junctions of semiconductors and insulators", "design": {"substrate": "BeSe", "film": "GaSb", "fit": 1}, "method": "One abrupt interface between two stoichiometric slabs in vacuum, at 0 K, with the film strained to the substrate. Indices are on the axes of each space group's standard setting. Each crystal was relaxed beforehand in r²SCAN+rVV10 in VASP. The learned potential PET-MAD ranked its faces and endings, and with D3 chose the arrangement, and but for magnetic metals and some other magnets set the film's thinning and inner displacements and each slab's far face, which DFT holds as they are. r²SCAN+rVV10 in our DFT code (PAW, 480 eV, dipole correction) relaxed up to 6 Å on each side of the interface, and the same atoms of each slab alone, for up to three pairs of endings. The values are those of the pair with the highest work of separation less the cost of its two cuts, which is the potential's less what the bare slabs gain in DFT. Band edges are those of the unstrained bulk crystals in HSE06, plus any spin–orbit shift from r²SCAN in VASP, lined up by the atoms' potentials in each slab's middle, and followed to the interface along any field there.", "check_against_measurements": {"summary": "The valence offsets were compared with published measurements on 103 pairs, whatever face was measured, and the conduction offsets on 40, many of them derived from measured gaps. They were 0.91 and 0.93 eV off (root mean square). Half of the valence offsets were within 0.38 eV, but 19 missed by over 1 eV, and the worst by 3.9 eV. Sorted afterwards, those with a face that is said to be made neutral by a partly filled plane, or with a warning of a field, did no better than predicting no change, and those with a gap of over 6 eV were about 1.2 eV off. The work and the dipole are unchecked. About a fifth of the library was added after this comparison: most of its magnets, ordered alloys and semimetals, every crystal of over 24 atoms, and those with Pr, Nd or a noble gas.", "properties": {"valence offset": {"bar": "missed, with a mean error in a change of 0.92 eV, against a bar of 0.35 and 1.76 for predicting no change", "least_change_taken_as_resolved": "0.95 eV"}, "conduction offset": {"bar": "missed, with a mean error in a change of 0.70 eV, against a bar of 0.35 and 1.42 for predicting no change", "least_change_taken_as_resolved": "0.95 eV"}}}, "known_limit": "Our DFT code often warns that a k-mesh, which is shifted off Γ, lacks the crystal's symmetry. For 107 bulk crystals with that warning, the HSE06 gaps were within 0.1 eV of VASP's. Its effect on the slabs is untested.", "warnings": ["Nothing tests how far the two crystals would react in time, or whether this interface could be grown. Other faces, endings or oxygen contents can give very different values."], "substrate": {"formula": "BeSe", "space_group": "F-43m", "lattice_lengths_A": [5.156, 5.156, 5.156], "face": "(110)", "cells_in_the_ending": 1, "outer_planes_before_relaxing": "BeSe, BeSe at 1.8 Å", "on_the_relaxed_bare_face": "each element's outermost atom lies at a depth of 0.0 Å for Se and 0.5 Å for Be", "hse06_gap_eV": 3.34, "r2scan_rvv10_gap_without_spin_orbit_coupling_eV": 3.06, "spin_orbit_coupling_included": true, "bare_ionisation_energy_eV": 6.39, "bare_electron_affinity_eV": 3.05}, "film": {"formula": "GaSb", "space_group": "F-43m", "lattice_lengths_A": [6.11, 6.11, 6.11], "face": "(110)", "cells_in_the_ending": 1, "outer_planes_before_relaxing": "GaSb, GaSb at 2.2 Å", "on_the_relaxed_bare_face": "each element's outermost atom lies at a depth of 0.0 Å for Sb and 0.8 Å for Ga", "note": "The lattice lengths are the unstrained crystal's, and the bare levels the strained film's.", "hse06_gap_eV": 0.61, "r2scan_rvv10_gap_without_spin_orbit_coupling_eV": 0.49, "spin_orbit_coupling_included": true, "bare_ionisation_energy_eV": 4.49, "bare_electron_affinity_eV": 3.88}, "fit": "3 cells of GaSb(110) on 4 of BeSe(110), with [1-1-2] along [1-10], in 75.2 Å² and 146 atoms; the film is strained by −2.6% and −2.6% in the plane and +1.8% along its normal", "values": {"valence_offset_eV": 1.95, "conduction_offset_eV": -0.77, "work_of_separation_J_per_m2": 0.17, "shortest_distance_across_A": 3.64, "interface_dipole_eV": 0.05, "alignment": "straddling (type I), with the lower conduction edge in GaSb and the higher valence edge in GaSb"}, "standard_errors": {}, "definitions": {"valence_offset_eV": "The film's valence edge less the substrate's.", "conduction_offset_eV": "The film's conduction edge less the substrate's.", "work_of_separation_J_per_m2": "The energy to part the interface into two relaxed slabs, with the film still strained.", "shortest_distance_across_A": "The shortest distance between an atom of the substrate and one of the film.", "interface_dipole_eV": "How far joining raises the film's levels against the substrate's, from where a common vacuum level puts them."}, "search": ["the learned potential PET-MAD, with D3's dispersion, relaxed 32 placings, and has a work of separation of 0.18 J/m² for this one", "BeSe ends, before relaxing and in one cell of its face, in BeSe, BeSe at 1.8 Å", "GaSb ends, before relaxing and in one cell of its face, in GaSb, GaSb at 2.2 Å"], "other_endings": [], "bonding": "shortest distance across 3.64 Å (Sb–Se, the film's atom first); contacts within 1.17 times their covalent radii and 0.7 Å of both atoms' shortest: none", "structure": {"cell_A": [[7.291, 0.0, 0.0], [0.0, 10.311, 0.0], [0.0, 0.0, 56.0]], "symbols": "Be Se Be Se Be Se Be Se Be Se Be Se Be Se Be Se Be Se Be Se Be Se Be Se Be Se Be Se Be Se Be Se Be Se Be Se Be Se Be Se Be Se Be Se Be Se Be Se Be Se Be Se Be Se Be Se Be Se Be Se Be Se Be Se Be Se Be Se Be Se Be Se Be Se Be Se Be Se Be Se Ga Sb Ga Sb Ga Sb Ga Sb Ga Sb Ga Sb Ga Sb Ga Sb Ga Sb Ga Sb Ga Sb Ga Sb Ga Sb Ga Sb Ga Sb Ga Sb Ga Sb Ga Sb Ga Sb Ga Sb Ga Sb Ga Sb Ga Sb Ga Sb Ga Sb Ga Sb Ga Sb Ga Sb Ga Sb Ga Sb Ga Sb Ga Sb Ga Sb", "substrate_atoms": 80, "positions_from_the_learned_potential_A": [[1.82, 2.21, 7.33], [0.0, 1.21, 6.78], [0.0, 0.01, 8.66], [1.82, 3.87, 8.72], [1.82, 2.57, 10.55], [0.0, 1.28, 10.53], [0.0, 0.0, 12.35], [1.82, 3.87, 12.35], [1.82, 2.58, 14.17], [0.0, 1.29, 14.17], [0.0, 0.0, 15.99], [1.82, 3.87, 15.99], [1.82, 2.58, 17.82], [0.0, 1.29, 17.82], [0.0, 0.0, 19.61], [1.82, 3.86, 19.64], [1.82, 2.6, 21.51], [7.29, 1.3, 21.45], [7.28, 9.96, 22.83], [1.83, 3.81, 23.38], [1.82, 7.36, 7.33], [0.0, 6.36, 6.78], [0.0, 5.17, 8.66], [1.82, 9.03, 8.72], [1.82, 7.73, 10.55], [0.0, 6.44, 10.53], [0.0, 5.16, 12.35], [1.82, 9.02, 12.35], [1.82, 7.73, 14.17], [0.0, 6.44, 14.17], [0.0, 5.16, 15.99], [1.82, 9.02, 15.99], [1.82, 7.73, 17.82], [0.0, 6.44, 17.82], [7.29, 5.15, 19.61], [1.82, 9.02, 19.64], [1.82, 7.74, 21.49], [7.28, 6.45, 21.45], [0.0, 4.8, 22.84], [1.81, 8.95, 23.35], [5.47, 2.21, 7.33], [3.65, 1.21, 6.78], [3.65, 0.01, 8.66], [5.47, 3.87, 8.72], [5.47, 2.57, 10.55], [3.65, 1.28, 10.53], [3.65, 0.0, 12.35], [5.47, 3.87, 12.35], [5.47, 2.58, 14.17], [3.65, 1.29, 14.17], [3.65, 0.0, 15.99], [5.47, 3.87, 15.99], [5.47, 2.58, 17.82], [3.65, 1.29, 17.82], [3.65, 10.31, 19.61], [5.47, 3.86, 19.64], [5.46, 2.58, 21.49], [3.64, 1.29, 21.45], [3.65, 9.94, 22.83], [5.47, 3.78, 23.37], [5.47, 7.36, 7.33], [3.65, 6.36, 6.78], [3.65, 5.17, 8.66], [5.47, 9.03, 8.72], [5.47, 7.73, 10.55], [3.65, 6.44, 10.53], [3.65, 5.16, 12.35], [5.47, 9.02, 12.35], [5.47, 7.73, 14.17], [3.65, 6.44, 14.17], [3.65, 5.16, 15.99], [5.47, 9.02, 15.99], [5.47, 7.73, 17.82], [3.65, 6.44, 17.82], [3.64, 5.16, 19.62], [5.47, 9.02, 19.64], [5.47, 7.75, 21.51], [3.65, 6.46, 21.45], [3.65, 4.8, 22.82], [5.47, 8.94, 23.4], [5.77, 3.24, 48.42], [5.61, 5.7, 49.22], [6.58, 6.37, 46.83], [1.77, 5.55, 46.68], [2.97, 6.4, 44.5], [5.44, 5.57, 44.55], [6.6, 6.39, 42.33], [6.63, 9.0, 42.33], [2.96, 6.39, 40.13], [5.42, 5.56, 40.13], [6.6, 6.39, 37.93], [6.63, 9.0, 37.93], [2.96, 6.39, 35.74], [5.42, 5.56, 35.73], [6.6, 6.39, 33.54], [6.63, 9.0, 33.54], [2.97, 6.38, 31.35], [5.45, 5.56, 31.32], [6.58, 6.36, 29.02], [6.63, 8.97, 29.21], [3.37, 6.64, 27.41], [5.65, 5.68, 26.63], [0.91, 10.11, 48.42], [0.75, 2.26, 49.22], [1.72, 2.94, 46.83], [4.2, 2.12, 46.68], [5.4, 2.96, 44.5], [0.58, 2.13, 44.55], [1.74, 2.96, 42.33], [1.77, 5.56, 42.33], [5.39, 2.96, 40.13], [0.56, 2.12, 40.13], [1.74, 2.96, 37.93], [1.77, 5.56, 37.93], [5.39, 2.96, 35.74], [0.56, 2.12, 35.73], [1.74, 2.96, 33.54], [1.77, 5.56, 33.54], [5.4, 2.96, 31.35], [0.58, 2.13, 31.32], [1.71, 2.91, 29.02], [1.78, 5.53, 29.16], [5.78, 3.21, 27.4], [0.75, 2.2, 26.64], [3.34, 6.67, 48.42], [3.18, 9.14, 49.22], [4.15, 9.81, 46.83], [6.63, 8.99, 46.68], [0.54, 9.84, 44.5], [3.01, 9.01, 44.55], [4.17, 9.83, 42.33], [4.2, 2.12, 42.33], [0.53, 9.83, 40.13], [2.99, 9.0, 40.13], [4.17, 9.83, 37.93], [4.2, 2.12, 37.93], [0.53, 9.83, 35.74], [2.99, 9.0, 35.73], [4.17, 9.83, 33.54], [4.2, 2.12, 33.54], [0.55, 9.83, 31.37], [3.02, 8.99, 31.33], [4.15, 9.8, 29.06], [4.2, 2.11, 29.18], [0.91, 10.06, 27.45], [3.2, 9.12, 26.69]], "relaxed_positions_A": [[1.82, 2.21, 7.33], [0.0, 1.21, 6.78], [0.0, 0.01, 8.66], [1.82, 3.87, 8.72], [1.82, 2.57, 10.55], [0.0, 1.28, 10.53], [0.0, 0.0, 12.35], [1.82, 3.87, 12.35], [1.82, 2.58, 14.17], [0.0, 1.29, 14.17], [0.0, 0.0, 15.99], [1.82, 3.87, 15.99], [1.82, 2.58, 17.82], [0.0, 1.29, 17.82], [0.0, -0.0, 19.62], [1.82, 3.86, 19.64], [1.83, 2.59, 21.52], [7.29, 1.3, 21.45], [7.28, 9.97, 22.85], [1.84, 3.81, 23.38], [1.82, 7.36, 7.33], [0.0, 6.36, 6.78], [0.0, 5.17, 8.66], [1.82, 9.03, 8.72], [1.82, 7.73, 10.55], [0.0, 6.44, 10.53], [0.0, 5.16, 12.35], [1.82, 9.02, 12.35], [1.82, 7.73, 14.17], [0.0, 6.44, 14.17], [0.0, 5.16, 15.99], [1.82, 9.02, 15.99], [1.82, 7.73, 17.82], [0.0, 6.44, 17.82], [7.29, 5.15, 19.62], [1.82, 9.01, 19.64], [1.81, 7.74, 21.5], [7.28, 6.45, 21.45], [-0.0, 4.82, 22.87], [1.81, 8.94, 23.36], [5.47, 2.21, 7.33], [3.65, 1.21, 6.78], [3.65, 0.01, 8.66], [5.47, 3.87, 8.72], [5.47, 2.57, 10.55], [3.65, 1.28, 10.53], [3.65, 0.0, 12.35], [5.47, 3.87, 12.35], [5.47, 2.58, 14.17], [3.65, 1.29, 14.17], [3.65, 0.0, 15.99], [5.47, 3.87, 15.99], [5.47, 2.58, 17.82], [3.65, 1.29, 17.82], [3.64, 10.31, 19.62], [5.47, 3.85, 19.64], [5.47, 2.58, 21.51], [3.64, 1.29, 21.46], [3.64, 9.96, 22.88], [5.47, 3.77, 23.38], [5.47, 7.36, 7.33], [3.65, 6.36, 6.78], [3.65, 5.17, 8.66], [5.47, 9.03, 8.72], [5.47, 7.73, 10.55], [3.65, 6.44, 10.53], [3.65, 5.16, 12.35], [5.47, 9.02, 12.35], [5.47, 7.73, 14.17], [3.65, 6.44, 14.17], [3.65, 5.16, 15.99], [5.47, 9.02, 15.99], [5.47, 7.73, 17.82], [3.65, 6.44, 17.82], [3.65, 5.15, 19.62], [5.47, 9.02, 19.64], [5.47, 7.75, 21.52], [3.65, 6.46, 21.45], [3.66, 4.82, 22.84], [5.47, 8.95, 23.4], [5.78, 3.22, 48.44], [5.62, 5.69, 49.23], [6.59, 6.36, 46.84], [1.78, 5.54, 46.69], [2.98, 6.39, 44.52], [5.45, 5.56, 44.56], [6.61, 6.38, 42.34], [6.64, 8.98, 42.34], [2.97, 6.38, 40.14], [5.43, 5.54, 40.14], [6.61, 6.38, 37.95], [6.64, 8.98, 37.95], [2.97, 6.38, 35.75], [5.43, 5.54, 35.75], [6.61, 6.38, 33.55], [6.64, 8.98, 33.55], [2.97, 6.38, 31.37], [5.45, 5.56, 31.32], [6.58, 6.36, 29.06], [6.63, 8.97, 29.23], [3.37, 6.65, 27.43], [5.66, 5.7, 26.65], [0.92, 10.1, 48.44], [0.76, 2.25, 49.23], [1.73, 2.92, 46.84], [4.21, 2.1, 46.69], [5.41, 2.95, 44.52], [0.59, 2.12, 44.56], [1.75, 2.94, 42.34], [1.78, 5.54, 42.34], [5.4, 2.94, 40.14], [0.57, 2.11, 40.14], [1.75, 2.94, 37.95], [1.78, 5.54, 37.95], [5.4, 2.94, 35.75], [0.57, 2.11, 35.75], [1.75, 2.94, 33.55], [1.78, 5.54, 33.55], [5.4, 2.95, 31.38], [0.59, 2.13, 31.32], [1.71, 2.91, 29.04], [1.78, 5.53, 29.17], [5.76, 3.2, 27.4], [0.75, 2.2, 26.65], [3.35, 6.66, 48.44], [3.19, 9.12, 49.23], [4.16, 9.8, 46.84], [6.64, 8.98, 46.69], [0.55, 9.82, 44.52], [3.02, 8.99, 44.56], [4.18, 9.82, 42.34], [4.21, 2.11, 42.34], [0.54, 9.82, 40.14], [3.0, 8.98, 40.14], [4.18, 9.82, 37.95], [4.21, 2.11, 37.95], [0.54, 9.82, 35.75], [3.0, 8.98, 35.75], [4.18, 9.82, 33.55], [4.21, 2.11, 33.55], [0.55, 9.83, 31.39], [3.02, 8.99, 31.34], [4.16, 9.81, 29.1], [4.2, 2.11, 29.19], [0.9, 10.06, 27.47], [3.22, 9.15, 26.71]], "largest_force_eV_per_A": 0.024}, "run_times": ["structure search with the learned potential PET-MAD and D3 (146 atoms): 190 s on 16 vCPUs (AMD EPYC).", "r²SCAN+rVV10 potentials and edges of a bulk crystal in our DFT code, 2 runs (2 atoms): 4 to 5 s each on 16 vCPUs (AMD EPYC, Intel Xeon).", "HSE06 band edges of a bulk crystal in our DFT code, 2 runs (2 atoms): 8 to 9 s each on 16 vCPUs (AMD EPYC).", "r²SCAN+rVV10 relaxation of a slab in our DFT code, 3 runs (66 to 146 atoms): 42 to 153 s each on 16 vCPUs (AMD EPYC).", "r²SCAN+rVV10 single point of a slab in our DFT code, 3 runs (66 to 146 atoms): 36 to 187 s each on 16 vCPUs (AMD EPYC)."]}